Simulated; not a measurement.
{"property": "segregation of a dopant, solute or vacancy to a planar fault", "host": "BN", "host_structure": "zinc-blende", "fault": "coherent twin boundary on (1 1 1)", "guest": "Ge on a site of N, at a charge of −1", "series": ["Guests on sites of N at the coherent twin boundary on (1 1 1) in zinc-blende BN"], "definition": "A segregation energy is that of the cell with the guest at a site, less that with it at the reference, 7.6 Å from the fault's middle. A negative one means that the fault binds the guest. The twin is a rotated one, which keeps the crystal's polarity. The cell has a uniform background of opposite charge, and no free carriers. The record is for this charge alone, which needn't be the stable one. The fault is polar: in r²SCAN an electron's potential energy steps by +0.04 eV across it, as the height rises towards the cation face. So a negative guest lies 0.040 eV higher anywhere above the fault, until free carriers screen the step. Its energies are shifted to count from the crystal on the other side, with the repeated cell's own field taken out. Every method takes r²SCAN's step, so they agree more than they otherwise would.", "method": "r²SCAN, with plane waves and PAW, in a fixed periodic cell of 384 sites, in which the faults lie 17 Å apart and the guest 8.8 Å from its images. The learned potential PET-MAD, which knows no charge, relaxed 24 starts, with the guest or its neighbours pushed off each site. r²SCAN relaxed every atom, from each ideal site, shaken and without symmetry. The plane waves faded out smoothly about a cutoff of 510 eV, with Gaussian smearing of 0.01 eV, and energies are taken to zero width. The k-mesh was 3×3×1, shifted off Γ. The DFT code's search for lower electronic states ran on each final structure, and included magnetic ones. HSE06 and PBEsol repeated the main sites as single points on r²SCAN's structures, at 480 and 480 eV. The structures were scaled by 0.999 for PBEsol, which brings the pure host to that functional's own volume. There is no spin–orbit coupling, and no vibration or temperature. Neighbours are listed out to 1.91 Å, or to 1.22 times the nearest one's distance if that is more.", "known_errors": "No segregation energy has been checked against a measurement. Wider or longer cells moved ten guests' energies by 0.003 eV (3%) on average, and at most by 0.019. A search with about three times the starts, and harder shakes, changed one of 32 cases drawn at random by over 0.01 eV: an interstitial H, by 0.08. None of those guests had a lone pair.", "segregation_energy_on_the_site_nearest_the_fault's_middle_eV": {"r2SCAN": -0.152, "HSE06": -0.147, "PBEsol": -0.164}, "agreement": "The methods agree on the sign. They span 0.017, or 11% of their mean size.", "sites": [{"height_ang": 0.79, "segregation_energy_eV": {"r2SCAN": -0.152, "HSE06": -0.147, "PBEsol": -0.164}, "r2SCAN": {"without_the_guest": {"stacking": "hexagonal", "neighbours_ang": "3 B at 1.564, 1 B at 1.576", "bader_charge_e": -2.26}, "neighbours_ang": "3 B at 1.809, 1 B at 1.827", "move_off_the_site_ang": 0.01, "bader_charge_e": 0.36, "gap_on_a_mesh_that_misses_the_band_edges_eV": 2.23}}, {"height_ang": -1.31, "segregation_energy_eV": {"r2SCAN": -0.105, "HSE06": -0.098, "PBEsol": -0.104}, "r2SCAN": {"without_the_guest": {"stacking": "cubic", "neighbours_ang": "4 B at 1.564", "bader_charge_e": -2.27}, "neighbours_ang": "4 B at 1.811", "move_off_the_site_ang": 0.01, "bader_charge_e": 0.37, "gap_on_a_mesh_that_misses_the_band_edges_eV": 2.26}}, {"height_ang": 2.87, "segregation_energy_eV": {"r2SCAN": 0.077}, "r2SCAN": {"without_the_guest": {"stacking": "cubic", "neighbours_ang": "4 B at 1.563", "bader_charge_e": -2.26}, "neighbours_ang": "4 B at 1.808", "move_off_the_site_ang": 0.0, "bader_charge_e": 0.37, "gap_on_a_mesh_that_misses_the_band_edges_eV": 2.17}}, {"height_ang": -3.4, "segregation_energy_eV": {"r2SCAN": 0.008}, "r2SCAN": {"without_the_guest": {"stacking": "cubic", "neighbours_ang": "4 B at 1.563", "bader_charge_e": -2.26}, "neighbours_ang": "3 B at 1.807, 1 B at 1.813", "move_off_the_site_ang": 0.01, "bader_charge_e": 0.37, "gap_on_a_mesh_that_misses_the_band_edges_eV": 2.17}}, {"height_ang": 7.04, "segregation_energy_eV": {"r2SCAN": 0.042}, "r2SCAN": {"without_the_guest": {"stacking": "cubic", "neighbours_ang": "4 B at 1.563", "bader_charge_e": -2.26}, "neighbours_ang": "3 B at 1.807, 1 B at 1.814", "move_off_the_site_ang": 0.01, "bader_charge_e": 0.37, "gap_on_a_mesh_that_misses_the_band_edges_eV": 2.08}}, {"height_ang": -7.56, "role": "the reference", "stands_at_eV": 0.0, "r2SCAN": {"without_the_guest": {"stacking": "cubic", "neighbours_ang": "4 B at 1.563", "bader_charge_e": -2.26}, "neighbours_ang": "3 B at 1.807, 1 B at 1.814", "move_off_the_site_ang": 0.01, "bader_charge_e": 0.37, "gap_on_a_mesh_that_misses_the_band_edges_eV": 2.08}}], "clean_fault_r2SCAN": {"energy_mJ_per_m2": 93.8, "expansion_along_the_normal_ang": 0.019, "volume_for_each_site_ang3": 5.89}, "perfect_crystal_r2SCAN": {"space_group": "F-43m (216)", "unstrained_cell_to_which_the_indices_refer": {"a_ang": 3.61, "b_ang": 3.61, "c_ang": 3.61, "alpha": 90.0, "beta": 90.0, "gamma": 90.0}, "bulk_modulus_at_fixed_shape_and_sites_GPa": 391, "unstrained_gap_eV": 5.0}, "structures_r2SCAN": {"about": "The atoms are those nearest the guest, in Å from it, with z along the fault's normal.", "cell_ang": [[7.657, -4.421, 0.0], [0.0, 8.842, 0.0], [0.0, 0.0, 33.382]], "at_a_height_of_0.79_ang": ["Ge 0.000 0.000 0.000", "B -1.474 0.851 0.614", "B 0.000 -1.702 0.614", "B 1.474 0.851 0.614", "B 0.000 0.000 -1.827", "N 1.332 2.274 0.003", "N 2.635 0.016 0.003", "N -1.304 -2.290 0.003", "N 1.304 -2.290 0.003", "N -2.635 0.016 0.003", "N -1.332 2.274 0.003", "N -1.326 0.765 2.169", "N 0.000 -1.531 2.169", "N 1.326 0.765 2.169", "N -1.313 0.758 -2.194", "N 0.000 -1.517 -2.194", "N 1.313 0.758 -2.194"], "at_the_reference": ["Ge 0.000 0.000 0.000", "B -1.474 -0.851 0.607", "B 1.474 -0.851 0.607", "B 0.000 1.702 0.607", "B 0.000 0.000 -1.814", "N 1.311 2.286 0.004", "N 2.635 -0.008 0.004", "N -1.324 -2.278 0.004", "N 1.324 -2.278 0.004", "N -2.635 -0.008 0.004", "N -1.311 2.286 0.004", "N 1.315 0.759 -2.174", "N 0.000 -1.518 -2.174", "N -1.315 0.759 -2.174", "N -1.326 -0.765 2.167", "N 1.326 -0.765 2.167", "N 0.000 1.531 2.167"]}, "run_times": ["r²SCAN relaxation of the perfect crystal, in the DFT code (2 atoms): 6 s on 8 vCPUs (AMD EPYC).", "r²SCAN relaxation of a fault, with single points of it and of the perfect crystal, in the DFT code, 2 runs (32 to 68 atoms): 139 to 460 s each on 16 vCPUs (Intel Xeon).", "a search of a guest's sites and forms on the learned potential PET-MAD (384 atoms): 409 s on 16 vCPUs (AMD EPYC).", "r²SCAN runs of the wide cell without a guest, in the DFT code, 2 runs (384 atoms): 71 to 224 s each on 16 vCPUs (AMD EPYC, Intel Xeon).", "r²SCAN relaxation and single point of a guest at one site, in the DFT code, 6 runs (384 atoms): 530 to 809 s each on 16 vCPUs (AMD EPYC, Intel Xeon).", "HSE06 single points on r²SCAN's structures, in the DFT code (384 atoms): 3,642 s on 32 vCPUs (AMD EPYC 9755).", "PBEsol search for the perfect crystal's volume, in the DFT code (2 atoms): 4 s on 8 vCPUs (AMD EPYC).", "PBEsol single points on r²SCAN's structures, in the DFT code, 3 runs (384 atoms): 231 to 363 s each on 16 vCPUs (AMD EPYC 9755, Intel Xeon)."]}